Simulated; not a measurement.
{"material": "Fm-3m Cu(100) on I-43m Ca₄Al₆O₁₃(100)", "family": "metals on semiconductors and insulators", "design": {"substrate": "Ca4Al6O13", "film": "Cu", "fit": 1}, "method": "Our DFT code. r²SCAN+rVV10 with PAW at 480 eV and a dipole correction, on two stoichiometric slabs that meet at one interface, in vacuum. A metal's slab is about 12 Å thick, and another's about 18 to 22 Å, or less in the densest crystals. The learned potential PET-MAD, with D3, thins the strained film, relaxes each slab's far face, and searches the placings of a few stored endings. It moves a magnetic metal, and some other magnets, only as a whole, and those thin as a usual metal does. For up to three pairs of endings, DFT then relaxes up to 6 Å on each side of the interface, with the rest of the film rigid, and the same atoms of each slab alone. The values are those of the pair with the highest work of separation less the cost of its two cuts, which is the potential's less what the bare slabs gain in DFT. Band edges are the unstrained bulk crystals' in HSE06, plus spin–orbit shifts from r²SCAN in VASP where an element is as heavy as Cu (in a magnet, only with Se, Br, Te or I). They are lined up by the atoms' potentials in each slab's middle, and followed to the interface along any field there. Where a metal's carriers enter r²SCAN's own bands, they are read just behind the relaxed atoms. The crystals were relaxed once beforehand in VASP's r²SCAN+rVV10, and PET-MAD ranked their faces.", "check_against_measurements": {"summary": "The barriers were compared with published measurements on 249 pairs, whatever face was measured and with a pair's two barriers related by its measured gap, and were 0.45 eV off for electrons and 0.53 for holes (root mean square), with the largest misses on wide gaps. Their differences between two substrates under one metal beat predicting none, though for electrons only narrowly without the gaps of over 5 eV, but those between two metals on one substrate didn't: they were 0.44 eV off against 0.38, though 70% of those measured at 0.2 eV or more had the right sign. The works were compared with those of 62 pairs, mostly from liquid drops on ceramics or glass and then raised by 28% (the median by which the solid metals' calculated surface energies exceed their liquids' measured surface tensions), and were 0.76 J/m² too high on average, most of all on nitrides, SiC and diamond, and their differences were worse than predicting none (1.04 against 0.54 J/m²). The dipole is unchecked. Where two metals' barriers were calculated to differ by 0.65 eV or more, the measured difference was typically a third of that, so a ranking of metals is the calculation's, and may not hold in real contacts. The 25 electron barriers that were calculated at 0.6 eV or less, with 1.5 eV or more for holes, were 0.5 eV too low on average. About a fifth of the library was added after this comparison: most of its magnets, ordered alloys and semimetals, every crystal of over 24 atoms, and those with Pr, Nd or a noble gas. Eleven electron barriers with those metals, seven of them Cr's, were then 0.77 eV off, or 0.43 without Cr on BN, which was 2.2 eV too low. Three more were stopped unfinished.", "properties": {"electron barrier": {"bar": "missed, with an error in a change of substrate of 0.63 eV, against a bar of 0.40 and 1.31 for predicting no change", "least_change_taken_as_resolved": "0.65 eV"}, "hole barrier": {"bar": "missed, with an error in a change of substrate of 0.80 eV, against a bar of 0.40 and 1.71 for predicting no change", "least_change_taken_as_resolved": "0.8 eV"}}, "failed": {"a barrier's change between two metals on one substrate": "an error of 0.44 eV, against a bar of 0.40 and 0.38 for predicting no change", "work of separation": "an error in a change of 1.04 J/m², against a bar of 0.45 and 0.54 for predicting no change"}}, "known_limit": "Against measurements of liquid metals on crystals with a gap, this method's works of separation did worse than predicting no change. They are those of ideal, clean faces, and can be many times the measured ones, above all on diamond, SiC and nitrides.", "no_result": "In the learned potential PET-MAD the two crystals' atoms mix at once, so the search found no abrupt interface.", "run_times": ["a step, with no result: 517 s on 16 vCPUs (Intel Xeon).", "HSE06 band edges of a bulk crystal in our DFT code (23 atoms): 90 s on 16 vCPUs (AMD EPYC).", "r²SCAN+rVV10 potentials and edges of a bulk crystal in our DFT code (23 atoms): 21 s on 16 vCPUs (Intel Xeon)."]}